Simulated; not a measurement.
{"series": "added H (3 for each (1×1) cell), on bare (10-10) faces of the class: nitride", "what_changes": "the material, and with it the slab's cell and thickness", "about": "These values are gathered from the members' own records, and the series may have further members that aren't given here. A pair of members is compared in the methods that have both. The methods disagree on it if two put it in opposite orders, each by more than any stated margin, and it's otherwise too close to tell if one is within that margin. Signs are counted likewise. A percentage is null where the mean size is within the margin. Agreement between methods doesn't show that they're right.", "quantities": [{"quantity": "the mean energy of 1/2 H₂(g) → H(surface), in eV", "methods_and_checks": ["r²SCAN+rVV10, on the lowest structures that a search on learned potentials and DFT's relaxations found. A mean or a change counts from the starting surface. RPBE, rev-vdW-DF2 and HSE06 are single points on the r²SCAN+rVV10 structures and lattice, and of those only rev-vdW-DF2 has dispersion. The cell keeps the untreated lattice, so a modified layer can be strained. Energies have no zero-point, thermal or spin–orbit terms, and none is a barrier. These values haven't been checked against measurements."], "members": [{"member": "bare AlN(10-10), at 19.4 per nm²", "note": "Back bonds broken in the cell: 4. Added atoms that lie beneath a neighbour, other than H on N, O or a halogen: 2. Atoms other than H, N, O, S and halogens that lie over 1.2 Å from the starting places that they best match: 1 Al (up to 2.9 Å; 1 lifted by over 1.5 Å, and at most 2.2).", "r²SCAN+rVV10": -0.4, "RPBE": -0.27, "rev-vdW-DF2": -0.35, "HSE06": -0.4}, {"member": "bare GaN(10-10), at 18.3 per nm²", "note": "Back bonds broken in the cell: 4. Added atoms that lie beneath a neighbour, other than H on N, O or a halogen: 1. Atoms other than H, N, O, S and halogens that lie over 1.2 Å from the starting places that they best match: 1 Ga (up to 4.5 Å; 1 lifted by over 1.5 Å, and at most 3.8).", "r²SCAN+rVV10": -0.57, "RPBE": -0.44, "rev-vdW-DF2": -0.51, "HSE06": -0.57}], "agreement": {"margin": 0.03, "all methods": {"on_each_member's_sign": {"agree": 2, "disagree": 0}, "on_each_pair's_order": {"agree": 1, "disagree": 0}}, "RPBE against r²SCAN+rVV10": {"on_each_member's_sign": {"agree": 2, "disagree": 0}, "on_each_pair's_order": {"agree": 1, "disagree": 0}, "mean_difference": 0.13, "mean_absolute_difference_as_percent_of_the_mean_size": 26.8, "mean_absolute_difference_in_changes_between_members_as_percent_of_their_mean_size": 0.0}, "rev-vdW-DF2 against r²SCAN+rVV10": {"on_each_member's_sign": {"agree": 2, "disagree": 0}, "on_each_pair's_order": {"agree": 1, "disagree": 0}, "mean_difference": 0.055, "mean_absolute_difference_as_percent_of_the_mean_size": 11.3, "mean_absolute_difference_in_changes_between_members_as_percent_of_their_mean_size": 5.9}, "HSE06 against r²SCAN+rVV10": {"on_each_member's_sign": {"agree": 2, "disagree": 0}, "on_each_pair's_order": {"agree": 1, "disagree": 0}, "mean_difference": 0.0, "mean_absolute_difference_as_percent_of_the_mean_size": 0.0, "mean_absolute_difference_in_changes_between_members_as_percent_of_their_mean_size": 0.0}}}, {"quantity": "the rise of the vacuum level over the slab's inside, in eV", "methods_and_checks": ["r²SCAN+rVV10, on the lowest structures that a search on learned potentials and DFT's relaxations found. A mean or a change counts from the starting surface. RPBE, rev-vdW-DF2 and HSE06 are single points on the r²SCAN+rVV10 structures and lattice, and of those only rev-vdW-DF2 has dispersion. The cell keeps the untreated lattice, so a modified layer can be strained. Energies have no zero-point, thermal or spin–orbit terms, and none is a barrier. These values haven't been checked against measurements. A rebuilt layer's shift of levels depends on the structure that its search ended in, which all the methods share. In 76 such layers a second search moved it by a mean 22% (0.24 eV) in r²SCAN+rVV10, and by up to 2 eV, with a change of sign. It moved 78 plain overlayers' shifts by a mean 4%, and seven of those by 0.05 to 0.5 eV."], "members": [{"member": "bare AlN(10-10), at 19.4 per nm²", "r²SCAN+rVV10": 1.24, "RPBE": 1.26, "rev-vdW-DF2": 1.09, "HSE06": 1.31}, {"member": "bare GaN(10-10), at 18.3 per nm²", "r²SCAN+rVV10": 0.59, "RPBE": 0.69, "rev-vdW-DF2": 0.48, "HSE06": 0.74}], "agreement": {"margin": 0.03, "all methods": {"on_each_member's_sign": {"agree": 2, "disagree": 0}, "on_each_pair's_order": {"agree": 1, "disagree": 0}}, "RPBE against r²SCAN+rVV10": {"on_each_member's_sign": {"agree": 2, "disagree": 0}, "on_each_pair's_order": {"agree": 1, "disagree": 0}, "mean_difference": 0.06, "mean_absolute_difference_as_percent_of_the_mean_size": 6.6, "mean_absolute_difference_in_changes_between_members_as_percent_of_their_mean_size": 12.3}, "rev-vdW-DF2 against r²SCAN+rVV10": {"on_each_member's_sign": {"agree": 2, "disagree": 0}, "on_each_pair's_order": {"agree": 1, "disagree": 0}, "mean_difference": -0.13, "mean_absolute_difference_as_percent_of_the_mean_size": 14.2, "mean_absolute_difference_in_changes_between_members_as_percent_of_their_mean_size": 6.2}, "HSE06 against r²SCAN+rVV10": {"on_each_member's_sign": {"agree": 2, "disagree": 0}, "on_each_pair's_order": {"agree": 1, "disagree": 0}, "mean_difference": 0.11, "mean_absolute_difference_as_percent_of_the_mean_size": 12.0, "mean_absolute_difference_in_changes_between_members_as_percent_of_their_mean_size": 12.3}}}]}